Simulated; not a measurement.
{"formula": "Rb2K4Zn2O5", "space_group": "C2/m", "property": "effective masses", "method": {"name": "r²SCAN without spin–orbit coupling or phonons, as the bare bands' conductivity masses, averaged over each edge's carriers at 300 K", "program": "The DFT code and BoltzTraP2 26.3.1", "known_error": "We have no test on bands as narrow as its holes', whose masses depend strongly on the functional, and whose real carriers often hop as small polarons, while in our tests the electrons' masses of 12 semiconductors were 8% off HSE06's."}, "notes": ["A carrier's mass is the harmonic mean over directions.", "The distance to the next band is the least at one k-point, among the states within 0.1 eV of the edge.", "Values are capped at 50 mₑ. A heavier mass is only rough, and the interpolation's noise can make it far too light.", "Coordinates of k are in the reciprocal axes of the conventional cell.", "The remaining notes are on the crystal's structure and ground state.", "The gap of an oxide of Zn, Cd, In or tetravalent Sn in r²SCAN is often half the real one."], "structure": {"cell": {"a": 6.776, "b": 11.671, "c": 6.676, "beta": 91.67}, "sites": [["Rb", "4i", 0.3352, 0, 0.3071], ["K", "4g", 0, 0.2301, 0], ["K", "4h", 0, 0.2234, 0.5], ["Zn", "4i", 0.2061, 0, 0.8085], ["O", "2a", 0, 0, 0], ["O", "8j", 0.1978, 0.3587, 0.2747]], "relaxed_in": "r²SCAN", "starting_structure": "a guess, made by putting other elements into another crystal's structure, and relaxing or resizing it with learned potentials"}, "values": {"electron_mass_mₑ": 0.45, "electron_masses_by_direction_mₑ": {"at 2° from [10−1]": 0.4, "along b": 0.44, "along [101]": 0.51}, "electron_density_of_states_mass_mₑ": 0.44, "effective_density_of_conduction_states_at_300_K_per_cm3": 7.3e+18, "conduction_bottom_at": "Γ", "distance_to_the_next_conduction_band_eV": 1.72, "hole_mass_mₑ": 7.7, "hole_masses_by_direction_mₑ": {"along [10−1]": 2.8, "along b": 44, "along [101]": "over 50"}, "hole_density_of_states_mass_mₑ": 14, "effective_density_of_valence_states_at_300_K_per_cm3": 1.4e+21, "valence_top_at": "zone-boundary point k = (0, 1, 0)", "distance_to_the_next_valence_band_eV": 0.03}, "ground_state": {"method": "r²SCAN", "program": "dft", "energy_above_hull_meV_per_atom": 0, "magnetic_order": "none"}, "notes_on_the_results": {"notes": ["Holes, whose edge lies at the zone-boundary point k = (0, 1, 0): 2.78 mₑ along [10−1], 44.4 along b and 170 along [101], with a harmonic mean of 7.73. Their density-of-states mass, with all bands and valleys, is 14.5 mₑ. At the edge's own wavevector, the next band lies 0.32 eV lower. Among the states within 0.1 eV of the edge, that vertical distance falls to about 0.03 eV."]}, "run_times": {"this_property": ["r²SCAN single point with band energies, 5 runs (13 atoms, 32 k-points): from 5 s (bands at 128 k-points) to 13 s (bands at 320 k-points) on 16 vCPUs, summing to 45 s.", "r²SCAN single point with band energies (13 atoms, 32 k-points, bands at 48 k-points): 14 s on 4 vCPUs (Intel Xeon).", "BoltzTraP2, band interpolation and Boltzmann transport (13 atoms, 5 bands, 502 irreducible k-points): 22 s on 4 vCPUs (AMD EPYC).", "Together these used 14 vCPU-minutes."]}}